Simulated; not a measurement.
{"material": "P-3m1 HfS₂(0001) on Cc Ga₂S₃(010)", "family": "junctions of semiconductors and insulators", "design": {"substrate": "Ga2S3", "film": "HfS2", "fit": 1}, "method": "One abrupt interface between two stoichiometric slabs in vacuum, at 0 K, with the film strained to the substrate. Indices are on the axes of each space group's standard setting. Each crystal was relaxed beforehand in r²SCAN+rVV10 in VASP. The learned potential PET-MAD ranked its faces and endings, and with D3 chose the arrangement, and but for magnetic metals and some other magnets set the film's thinning and inner displacements and each slab's far face, which DFT holds as they are. r²SCAN+rVV10 in our DFT code (PAW, 480 eV, dipole correction) relaxed up to 6 Å on each side of the interface, and the same atoms of each slab alone, for up to three pairs of endings. The values are those of the pair with the highest work of separation less the cost of its two cuts, which is the potential's less what the bare slabs gain in DFT. That pair's bare substrate is then looked up in a table, made once beforehand, of the slabs that this library's calculations relaxed for the same cut of that face. The lowest in the same cell and on the same k-mesh is taken, unless one on another mesh, or in a smaller cell that tiles this one, is clearly lower. Any with more paired anions is passed over. The table's slab is run as it stands, in this cell and on this k-mesh, and here it's 0.24 J/m² lower than the search's own. So the work of separation, the substrate's bare levels and the dipole are that slab's. The bare film is the search's own, and may not be its lowest. The film is then joined to that slab again, as it is wherever under 0.5 J/m² of work is left. On that build the new cell ends 0.43 J/m² below the first, so it's reported, and its positions from the learned potential are that placing's. The single points of both bare slabs are then that build's too, as are the bulk runs that line the slabs up. HSE06's edges are from an earlier build, and keep the places that they have there against the middle of r²SCAN+rVV10's gap. Band edges are those of the unstrained bulk crystals in HSE06, plus any spin–orbit shift, lined up by the atoms' potentials in each slab's middle, and followed to the interface along any field there. The spin–orbit shifts of Ga₂S₃ and HfS₂ are from r²SCAN in VASP.", "check_against_measurements": {"summary": "The valence offsets were compared with published measurements on 103 pairs, whatever face was measured, and the conduction offsets on 40, many of them derived from measured gaps. They were 0.91 and 0.93 eV off (root mean square). Half of the valence offsets were within 0.38 eV, but 19 missed by over 1 eV, and the worst by 3.9 eV. Sorted afterwards, those with a face that is said to be made neutral by a partly filled plane, or with a warning of a field, did no better than predicting no change, and those with a gap of over 6 eV were about 1.2 eV off. The work and the dipole are unchecked. About a fifth of the library was added after this comparison: most of its magnets, ordered alloys and semimetals, every crystal of over 24 atoms, and those with Pr, Nd or a noble gas.", "properties": {"valence offset": {"bar": "missed, with a mean error in a change of 0.92 eV, against a bar of 0.35 and 1.76 for predicting no change", "least_change_taken_as_resolved": "0.95 eV"}, "conduction offset": {"bar": "missed, with a mean error in a change of 0.70 eV, against a bar of 0.35 and 1.42 for predicting no change", "least_change_taken_as_resolved": "0.95 eV"}}}, "known_limit": "Our DFT code often warns that a k-mesh, which is shifted off Γ, lacks the crystal's symmetry. For 107 bulk crystals with that warning, the HSE06 gaps were within 0.1 eV of VASP's. Its effect on the slabs is untested.", "warnings": ["Nothing tests how far the two crystals would react in time, or whether this interface could be grown. Other faces, endings or oxygen contents can give very different values."], "caution": "Some of these results are doubtful; see the notes after them.", "substrate": {"formula": "Ga2S3", "space_group": "Cc", "lattice_lengths_A": [11.11, 6.403, 7.027], "face": "(010)", "cells_in_the_ending": 1, "outer_planes_before_relaxing": "GaS, GaS₂ at 2.1 Å (the cut goes through a plane of Ga₂S₃, and leaves it partly filled, with GaS)", "on_the_relaxed_bare_face": "each element's outermost atom lies at a depth of 0.0 Å for S and 0.9 Å for Ga", "hse06_gap_eV": 2.98, "r2scan_rvv10_gap_without_spin_orbit_coupling_eV": 2.35, "spin_orbit_coupling_included": true, "bare_ionisation_energy_eV": 7.05, "bare_electron_affinity_eV": 4.07}, "film": {"formula": "HfS2", "space_group": "P-3m1", "lattice_lengths_A": [3.63, 3.63, 5.885], "face": "(0001)", "cells_in_the_ending": 1, "outer_planes_before_relaxing": "S, Hf at 1.4 Å, S at 2.9 Å", "on_the_relaxed_bare_face": "each element's outermost atom lies at a depth of 0.0 Å for S and 1.5 Å for Hf", "note": "The lattice lengths are the unstrained crystal's, and the bare levels the strained film's.", "hse06_gap_eV": 1.85, "r2scan_rvv10_gap_without_spin_orbit_coupling_eV": 1.33, "spin_orbit_coupling_included": true, "bare_ionisation_energy_eV": 6.78, "bare_electron_affinity_eV": 4.94}, "fit": "6 cells of HfS₂(0001) on 1 of Ga₂S₃(010), with [11-20] along [001], in 66.9 Å² and 132 atoms; the film is strained by +2.1% and −4.3% in the plane and +1.3% along its normal", "values": {"valence_offset_eV": 0.19, "conduction_offset_eV": -0.94, "work_of_separation_J_per_m2": 0.26, "shortest_distance_across_A": 3.41, "interface_dipole_eV": -0.07, "alignment": "straddling (type I), with the lower conduction edge in HfS₂ and the higher valence edge in HfS₂"}, "standard_errors": {}, "definitions": {"valence_offset_eV": "The film's valence edge less the substrate's.", "conduction_offset_eV": "The film's conduction edge less the substrate's.", "work_of_separation_J_per_m2": "The energy to part the interface into two relaxed slabs, with the film still strained.", "shortest_distance_across_A": "The shortest distance between an atom of the substrate and one of the film.", "interface_dipole_eV": "How far joining raises the film's levels against the substrate's, from where a common vacuum level puts them."}, "search": ["the learned potential PET-MAD, with D3's dispersion, relaxed 32 placings, and has a work of separation of 0.17 J/m² for the first joined cell, against its own bare slabs", "Ga₂S₃ ends, before relaxing and in one cell of its face, in GaS, GaS₂ at 2.1 Å (the cut goes through a plane of Ga₂S₃, and leaves it partly filled, with GaS)", "HfS₂ ends, before relaxing and in one cell of its face, in S, Hf at 1.4 Å, S at 2.9 Å"], "other_endings": [], "bonding": "shortest distance across 3.41 Å (S–S, the film's atom first); contacts within 1.17 times their covalent radii and 0.7 Å of both atoms' shortest: none", "structure": {"cell_A": [[7.027, 0.0, 0.0], [1.291, 9.514, 0.0], [0.0, 0.0, 56.0]], "symbols": "S Ga S S Ga Ga S S S Ga Ga S S S Ga Ga S S S Ga Ga S S S Ga Ga S S S Ga Ga S S S Ga Ga S S S Ga Ga S S S Ga Ga S S S Ga Ga S S S Ga Ga S S Ga S S Hf S S Hf S S Hf S S Hf S S Hf S S Hf S S Hf S S Hf S S Hf S S Hf S S Hf S S Hf S S Hf S S Hf S S Hf S S Hf S S Hf S S Hf S S Hf S S Hf S S Hf S S Hf S S Hf S S Hf S", "substrate_atoms": 60, "positions_from_the_learned_potential_A": [[0.89, 5.44, 6.63], [1.94, 6.64, 8.09], [5.5, 3.37, 8.58], [4.03, 6.88, 8.56], [7.47, 4.49, 8.66], [3.94, 4.86, 9.57], [3.99, 0.27, 9.72], [7.16, 6.65, 9.6], [2.15, 3.52, 9.72], [5.48, 1.75, 10.19], [6.75, 6.31, 11.81], [2.8, 8.15, 11.79], [7.0, 1.92, 11.71], [4.79, 5.05, 11.77], [4.73, 9.46, 11.86], [8.27, 9.51, 12.83], [1.26, 4.98, 12.9], [3.24, 1.9, 12.91], [6.37, 8.22, 13.01], [3.21, 6.23, 13.0], [2.54, 1.51, 14.95], [5.76, 3.45, 14.98], [3.91, 6.71, 15.02], [0.6, 0.25, 15.04], [0.65, 4.76, 15.14], [4.16, 4.76, 16.01], [4.12, 0.25, 16.11], [7.42, 6.71, 16.12], [2.25, 3.45, 16.17], [6.05, 1.51, 16.2], [6.7, 6.26, 18.15], [2.89, 8.21, 18.18], [6.78, 1.95, 18.23], [4.76, 5.01, 18.24], [3.51, 0.0, 18.34], [0.0, 0.0, 19.21], [1.25, 5.01, 19.31], [3.26, 1.95, 19.32], [6.41, 8.21, 19.37], [3.19, 6.26, 19.4], [2.54, 1.48, 21.35], [5.72, 3.55, 21.31], [3.8, 6.77, 21.44], [0.57, 0.29, 21.46], [7.64, 4.86, 21.53], [4.29, 4.94, 22.58], [4.12, 0.3, 22.52], [7.31, 6.73, 22.56], [2.26, 3.49, 22.53], [5.99, 1.64, 22.47], [6.72, 6.0, 24.61], [3.1, 7.98, 24.83], [6.68, 1.86, 24.64], [4.77, 4.92, 24.7], [4.73, 9.51, 24.79], [1.34, 9.17, 24.99], [3.21, 1.87, 25.92], [1.26, 5.02, 25.88], [1.68, 3.1, 24.91], [6.49, 8.2, 25.66], [6.05, 1.38, 49.37], [4.27, 2.47, 47.92], [4.39, 0.37, 46.46], [6.13, 1.44, 43.44], [4.34, 2.52, 41.99], [4.47, 0.43, 40.53], [6.13, 1.44, 37.48], [4.34, 2.52, 36.03], [4.47, 0.43, 34.57], [6.25, 1.53, 31.57], [4.46, 2.61, 30.12], [4.59, 0.52, 28.66], [5.74, 7.72, 49.37], [3.96, 8.81, 47.92], [4.08, 6.71, 46.46], [5.82, 7.78, 43.44], [4.03, 8.86, 41.99], [4.16, 6.77, 40.53], [5.82, 7.78, 37.48], [4.03, 8.86, 36.03], [4.16, 6.77, 34.57], [5.94, 7.87, 31.57], [4.15, 8.95, 30.12], [4.28, 6.86, 28.66], [4.13, 4.55, 49.37], [2.35, 5.64, 47.92], [2.48, 3.54, 46.46], [4.22, 4.61, 43.44], [2.43, 5.69, 41.99], [2.56, 3.6, 40.53], [4.22, 4.61, 37.48], [2.43, 5.69, 36.03], [2.56, 3.6, 34.57], [4.33, 4.7, 31.57], [2.55, 5.78, 30.12], [2.68, 3.69, 28.66], [2.53, 1.38, 49.37], [0.75, 2.47, 47.92], [0.88, 0.37, 46.46], [2.61, 1.44, 43.44], [0.83, 2.52, 41.99], [0.96, 0.43, 40.53], [2.61, 1.44, 37.48], [0.83, 2.52, 36.03], [0.96, 0.43, 34.57], [2.73, 1.53, 31.57], [0.95, 2.61, 30.12], [1.08, 0.52, 28.66], [2.22, 7.72, 49.37], [7.47, 8.81, 47.92], [7.6, 6.71, 46.46], [2.3, 7.78, 43.44], [7.55, 8.86, 41.99], [7.68, 6.77, 40.53], [2.3, 7.78, 37.48], [7.55, 8.86, 36.03], [7.68, 6.77, 34.57], [2.42, 7.87, 31.57], [7.66, 8.95, 30.11], [7.79, 6.86, 28.66], [0.62, 4.55, 49.37], [5.87, 5.64, 47.92], [6.0, 3.54, 46.46], [0.7, 4.61, 43.44], [5.95, 5.69, 41.99], [6.07, 3.6, 40.53], [0.7, 4.61, 37.48], [5.95, 5.69, 36.03], [6.07, 3.6, 34.57], [0.82, 4.7, 31.57], [6.06, 5.78, 30.12], [6.19, 3.69, 28.66]], "relaxed_positions_A": [[0.89, 5.44, 6.63], [1.94, 6.64, 8.09], [5.5, 3.37, 8.58], [4.03, 6.88, 8.56], [7.47, 4.49, 8.66], [3.94, 4.86, 9.57], [3.99, 0.27, 9.72], [7.16, 6.65, 9.6], [2.15, 3.52, 9.72], [5.48, 1.75, 10.19], [6.75, 6.31, 11.81], [2.8, 8.15, 11.79], [7.0, 1.92, 11.71], [4.79, 5.05, 11.77], [4.73, 9.46, 11.86], [8.27, 9.51, 12.83], [1.26, 4.98, 12.9], [3.24, 1.9, 12.91], [6.37, 8.22, 13.01], [3.21, 6.23, 13.0], [2.54, 1.51, 14.95], [5.76, 3.45, 14.98], [3.91, 6.71, 15.02], [0.6, 0.25, 15.04], [0.65, 4.76, 15.14], [4.16, 4.76, 16.01], [4.12, 0.25, 16.11], [7.42, 6.71, 16.12], [2.25, 3.45, 16.17], [6.05, 1.51, 16.2], [6.7, 6.26, 18.15], [2.89, 8.21, 18.18], [6.78, 1.95, 18.23], [4.76, 5.01, 18.24], [3.51, 0.0, 18.34], [0.0, 0.0, 19.21], [1.25, 5.01, 19.31], [3.26, 1.95, 19.32], [6.41, 8.21, 19.37], [3.19, 6.26, 19.4], [2.55, 1.47, 21.35], [5.71, 3.54, 21.33], [3.81, 6.76, 21.44], [0.57, 0.28, 21.47], [7.63, 4.85, 21.52], [4.28, 4.93, 22.59], [4.13, 0.28, 22.5], [7.32, 6.74, 22.54], [2.26, 3.49, 22.51], [5.99, 1.61, 22.5], [6.72, 6.02, 24.58], [3.1, 7.98, 24.92], [6.68, 1.87, 24.68], [4.77, 4.95, 24.72], [4.73, 9.49, 24.77], [1.35, 9.2, 25.11], [3.27, 1.91, 25.83], [1.3, 5.04, 25.81], [1.68, 3.1, 24.87], [6.47, 8.2, 25.66], [6.07, 1.39, 49.36], [4.29, 2.48, 47.9], [4.42, 0.38, 46.45], [6.15, 1.45, 43.43], [4.37, 2.53, 41.98], [4.49, 0.44, 40.52], [6.15, 1.45, 37.47], [4.37, 2.53, 36.02], [4.49, 0.44, 34.56], [6.25, 1.54, 31.58], [4.46, 2.62, 30.13], [4.6, 0.53, 28.67], [5.76, 7.74, 49.36], [3.98, 8.82, 47.9], [4.11, 6.72, 46.45], [5.84, 7.8, 43.43], [4.06, 8.88, 41.98], [4.18, 6.78, 40.52], [5.84, 7.8, 37.47], [4.06, 8.88, 36.02], [4.18, 6.78, 34.56], [5.93, 7.88, 31.56], [4.16, 8.95, 30.09], [4.28, 6.86, 28.63], [4.16, 4.57, 49.36], [2.38, 5.65, 47.9], [2.5, 3.55, 46.45], [4.24, 4.63, 43.43], [2.45, 5.7, 41.98], [2.58, 3.61, 40.52], [4.24, 4.63, 37.47], [2.45, 5.7, 36.02], [2.58, 3.61, 34.56], [4.34, 4.72, 31.57], [2.55, 5.79, 30.12], [2.69, 3.7, 28.67], [2.56, 1.39, 49.36], [0.77, 2.48, 47.9], [0.9, 0.38, 46.45], [2.64, 1.45, 43.43], [0.85, 2.53, 41.98], [0.98, 0.44, 40.52], [2.64, 1.45, 37.47], [0.85, 2.53, 36.02], [0.98, 0.44, 34.56], [2.72, 1.53, 31.56], [0.95, 2.62, 30.1], [1.06, 0.52, 28.63], [2.24, 7.74, 49.36], [7.49, 8.82, 47.9], [7.62, 6.72, 46.45], [2.33, 7.8, 43.43], [7.57, 8.88, 41.98], [7.7, 6.78, 40.52], [2.33, 7.8, 37.47], [7.57, 8.88, 36.02], [7.7, 6.78, 34.56], [2.43, 7.89, 31.57], [7.67, 8.96, 30.13], [7.8, 6.87, 28.67], [0.64, 4.57, 49.36], [5.89, 5.65, 47.9], [6.02, 3.55, 46.45], [0.72, 4.63, 43.43], [5.97, 5.7, 41.98], [6.1, 3.61, 40.52], [0.72, 4.63, 37.47], [5.97, 5.7, 36.02], [6.1, 3.61, 34.56], [0.82, 4.71, 31.56], [6.07, 5.78, 30.09], [6.19, 3.69, 28.64]], "largest_force_eV_per_A": 0.013}, "notes_on_the_results": {"warnings": ["Ga₂S₃'s bare levels, and so the dipole, are those of its partly filled plane, and may be far from a real surface's. So may the line-up, where the crystals hardly bond.", "The joined cell has rearranged, moving an atom of S in Ga₂S₃ by 3.7 Å, and another search could end elsewhere.", "Alone, the slab of Ga₂S₃ has rearranged, moving an atom of S by 3.7 Å, much as in the joined cell. Its bare levels are that slab's, and the work is measured against it.", "The comparison with measurements had each search's own bare slabs and joined cell, so it doesn't test a work that is found this way."]}, "run_times": ["structure search with the learned potential PET-MAD and D3 (132 atoms): 182 s on 16 vCPUs (Intel Xeon).", "r²SCAN+rVV10 potentials and edges of a bulk crystal in our DFT code, 2 runs (3 to 10 atoms): 5 to 16 s each on 16 vCPUs (AMD EPYC, Intel Xeon).", "HSE06 band edges of a bulk crystal in our DFT code, 2 runs (3 to 10 atoms): 8 to 13 s each on 16 vCPUs (AMD EPYC).", "r²SCAN+rVV10 relaxation of a slab in our DFT code, 3 runs (60 to 132 atoms): 32 to 216 s each on 16 vCPUs (AMD EPYC).", "r²SCAN+rVV10 single point of a slab in our DFT code, 3 runs (60 to 132 atoms): 27 to 222 s each on 16 vCPUs (AMD EPYC, Intel Xeon).", "r²SCAN+rVV10 single point of the table's slab in our DFT code (60 atoms): 85 s on 16 vCPUs (Intel Xeon).", "r²SCAN+rVV10 single point of a slab in our DFT code, 4 runs (60 to 132 atoms): 50 to 319 s each on 8 vCPUs (AMD EPYC, Intel Xeon).", "potentials and band edges of a bulk crystal in our DFT code, in r²SCAN+rVV10, 2 runs (3 to 10 atoms): 7 to 12 s each on 16 vCPUs (Intel Xeon).", "search of a film's placings with the learned potential PET-MAD and D3 (132 atoms): 109 s on 16 vCPUs (AMD EPYC).", "r²SCAN+rVV10 relaxation of a slab in our DFT code (132 atoms): 89 s on 16 vCPUs (AMD EPYC).", "HSE06 band edges of Ga₂S₃, at listed points and over the zone, in our DFT code (10 atoms): 22 s on 16 vCPUs (AMD EPYC).", "HSE06 band edges of HfS₂, at listed points and over the zone, in our DFT code (3 atoms): 14 s on 16 vCPUs (AMD EPYC)."]}